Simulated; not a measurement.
{"formula": "Sc3Ag3Sb4", "space_group": "I-43d", "property": "elastic stiffness", "method": {"name": "r²SCAN, from the stresses under strains of about 1% with the atoms relaxed, at 0 K", "program": "dft", "known_error": "In our tests of r²SCAN on semiconductors and insulators without moments, the bulk modulus was typically 6% from the measured one (167 crystals), and the shear modulus 4%, mostly too high (57)."}, "notes": ["The constants are the independent ones, in Voigt's notation.", "The first three moduli are a polycrystal's, as Hill's means of Reuss's and Voigt's bounds, and they give the sound speeds and the Debye temperature. The hydrostatic bulk modulus is a single crystal's, in the limit of zero pressure. The minimum conductivity is Cahill's estimate of what vibrations alone would carry in the same solid fully disordered, at high temperature, and isn't the crystal's.", "An elastically stable crystal can still have unstable vibrations.", "The values leave out spin–orbit coupling."], "caution": "The crystal's structure or ground state is in some doubt; see the notes after the results.", "structure": {"cell": {"a": 9.662}, "sites": [["Sc", "12a", 0.375, 0, 0.25], ["Ag", "12b", 0.875, 0, 0.25], ["Sb", "16c", 0.0894, 0.0894, 0.0894]], "relaxed_in": "r²SCAN", "starting_structure": "a guess, made by putting other elements into a known structure and scaling its cell"}, "values": {"bulk_modulus_GPa": 77.0, "shear_modulus_GPa": 27.6, "young_modulus_GPa": 73.8, "poisson_ratio": 0.34, "elastically_stable": true, "elastic_constants_GPa": {"C11": 118, "C12": 56.6, "C44": 25.7}, "density_g_per_cm3": 6.96, "hydrostatic_bulk_modulus_GPa": 77.0, "bulk_modulus_bounds_GPa": [77.0, 77.0], "shear_modulus_bounds_GPa": [27.5, 27.6], "universal_anisotropy_index": 0.03, "bulk_over_shear_modulus": 2.79, "young_moduli_along_x_y_z_GPa": [80.9, 80.9, 80.9], "linear_compressibilities_along_x_y_z_per_TPa": [4.33, 4.33, 4.33], "longitudinal_sound_speed_km_per_s": 4.04, "transverse_sound_speed_km_per_s": 1.99, "mean_sound_speed_km_per_s": 2.23, "debye_temperature_K": 235, "minimum_lattice_thermal_conductivity_W_per_m_K": 0.56}, "ground_state": {"method": "r²SCAN", "program": "dft", "energy_above_hull_meV_per_atom": 221, "magnetic_order": "none"}, "notes_on_the_results": {"notes": ["The remaining notes are on the crystal's structure and ground state.", "Without spin–orbit coupling, a narrow gap in r²SCAN of a compound of Sb, Te, Hg or Tl can be too wide as well as too narrow."]}, "run_times": {"this_property": ["r²SCAN relaxation in a fixed cell for the elastic constants, 3 runs (20 atoms, 5×5×5 k-mesh): from 15 s (1 step) to 68 s (5 steps) on 16 vCPUs (AMD EPYC), summing to 2.4 min.", "r²SCAN single point for the elastic constants (20 atoms, 5×5×5 k-mesh): 26 s on 4 vCPUs (AMD EPYC).", "Together these used 40 vCPU-minutes."]}}